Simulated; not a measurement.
{"formula": "Sc7Fe2Se2", "space_group": "Imm2", "property": "plasma frequency and Fermi velocity", "method": {"name": "r²SCAN", "program": "The DFT code and BoltzTraP2 26.3.1", "known_error": "In our tests on 28 metals, its plasma frequencies missed the measured ones by 13% in the median and were mostly too high, most of all in the magnets Fe and FeSn, at 1.7 and 2.6 times the measured."}, "notes": ["BoltzTraP2 interpolated the bands from 231 irreducible k-points. The sums over the Fermi surface are at 300 K, without spin–orbit coupling. The plasma frequency is Drude's, unscreened. All electrons are taken to have one mean free path λ, which isn't calculated. Correlations that make electrons heavier are left out.", "These are the figures of the magnetic order that is given, and can change much with that order.", "The remaining notes are on the crystal's structure and ground state.", "r²SCAN can give a metal moments that are too large, or that the real one lacks, and can choose the wrong order."], "values": {"plasma_frequency_eV": 0.64, "rms_fermi_velocity_1e5_m_per_s": 0.98, "resistivity_times_mean_free_path_1e-16_ohm_m2": 136, "lowest_plasma_frequency_eV": 0.4, "highest_plasma_frequency_eV": 0.78, "resistivity_times_mean_free_path_along_best_axis_1e-16_ohm_m2": 102, "resistivity_times_mean_free_path_along_worst_axis_1e-16_ohm_m2": 268}, "structure": {"cell": {"a": 3.658, "b": 14.051, "c": 8.565}, "sites": [["Sc", "2a", 0, 0, 0], ["Sc", "4d", 0, 0.1275, 0.4063], ["Sc", "4d", 0, 0.3143, 0.627], ["Sc", "4d", 0, 0.3587, 0.2487], ["Fe", "4d", 0, 0.233, 0.9294], ["Se", "2a", 0, 0, 0.6567], ["Se", "2b", 0, 0.5, 0.7521]], "relaxed_in": "r²SCAN", "starting_structure": "a guess, made by putting other elements into a known structure and scaling its cell"}, "ground_state": {"method": "r²SCAN", "program": "dft", "energy_above_hull_meV_per_atom": 35, "magnetic_order": "antiferromagnetic"}, "notes_on_the_results": {"notes": ["The plasma frequency is 0.78 eV along c, 0.67 along a and 0.40 along b, with a root mean square of 0.64. On their own k-mesh, these sums have 0.32 states per eV and atom at the Fermi level.", "The resistivity times λ is 102 × 10⁻¹⁶ Ω m² along c, 117 along a and 268 along b, with a harmonic mean of 136."]}, "run_times": {"this_property": ["r²SCAN single point with band energies, 5 runs (22 atoms, 216 k-points, spin-polarised): from 1.7 min (bands at 46 k-points) to 5.9 min (bands at 320 k-points) on 16 vCPUs (AMD EPYC), summing to 20 min.", "BoltzTraP2, band interpolation and Boltzmann transport, 3 runs (22 atoms, 30 bands): from 3 s (46 irreducible k-points) to 5 s (231 irreducible k-points) on 4 vCPUs (AMD EPYC), summing to 11 s.", "Together these used 5.3 vCPU-hours."]}}